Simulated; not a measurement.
{"material": "P4/mbm YB₄(100) on Pnma BiCuS₂(100)", "family": "metals on semiconductors and insulators", "design": {"substrate": "BiCuS2", "film": "YB4", "fit": 1}, "method": "One abrupt interface between two stoichiometric slabs in vacuum, at 0 K, with the film strained to the substrate. Indices are on the axes of each space group's standard setting. Each crystal was relaxed beforehand in r²SCAN+rVV10 in VASP. The learned potential PET-MAD ranked its faces and endings, and with D3 chose the arrangement, and but for magnetic metals and some other magnets set the film's thinning and inner displacements and each slab's far face, which DFT holds as they are. r²SCAN+rVV10 in our DFT code (PAW, 480 eV, dipole correction) relaxed up to 6 Å on each side of the interface, and the same atoms of each slab alone, for up to three pairs of endings. The values are those of the pair with the highest work of separation less the cost of its two cuts, which is the potential's less what the bare slabs gain in DFT. Band edges are those of the unstrained bulk crystals in HSE06, plus any spin–orbit shift, lined up by the atoms' potentials in each slab's middle, and followed to the interface along any field there. The spin–orbit shifts of BiCuS₂ are HSE06's own, on that build. They're how far the whole zone's edges move, against the mean potential, when the coupling is turned on.", "check_against_measurements": {"summary": "The barriers were compared with published measurements on 249 pairs, whatever face was measured and with a pair's two barriers related by its measured gap, and were 0.45 eV off for electrons and 0.53 for holes (root mean square), with the largest misses on wide gaps. Their differences between two substrates under one metal beat predicting none, though for electrons only narrowly without the gaps of over 5 eV, but those between two metals on one substrate didn't: they were 0.44 eV off against 0.38, though 70% of those measured at 0.2 eV or more had the right sign. The works were compared with those of 62 pairs, mostly from liquid drops on ceramics or glass and then raised by 28% (the median by which the solid metals' calculated surface energies exceed their liquids' measured surface tensions), and were 0.76 J/m² too high on average, most of all on nitrides, SiC and diamond, and their differences were worse than predicting none (1.04 against 0.54 J/m²). The dipole is unchecked. Where two metals' barriers were calculated to differ by 0.65 eV or more, the measured difference was typically a third of that, so a ranking of metals is the calculation's, and may not hold in real contacts. The 25 electron barriers that were calculated at 0.6 eV or less, with 1.5 eV or more for holes, were 0.5 eV too low on average. About a fifth of the library was added after this comparison: most of its magnets, ordered alloys and semimetals, every crystal of over 24 atoms, and those with Pr, Nd or a noble gas. Eleven electron barriers with those metals, seven of them Cr's, were then 0.77 eV off, or 0.43 without Cr on BN, which was 2.2 eV too low. Three more were stopped unfinished.", "properties": {"electron barrier": {"bar": "missed, with an error in a change of substrate of 0.63 eV, against a bar of 0.40 and 1.31 for predicting no change", "least_change_taken_as_resolved": "0.65 eV"}, "hole barrier": {"bar": "missed, with an error in a change of substrate of 0.80 eV, against a bar of 0.40 and 1.71 for predicting no change", "least_change_taken_as_resolved": "0.8 eV"}}, "failed": {"a barrier's change between two metals on one substrate": "an error of 0.44 eV, against a bar of 0.40 and 0.38 for predicting no change", "work of separation": "an error in a change of 1.04 J/m², against a bar of 0.45 and 0.54 for predicting no change"}}, "known_limit": "Against measurements of liquid metals on crystals with a gap, this method's works of separation did worse than predicting no change. They are those of ideal, clean faces, and can be many times the measured ones, above all on diamond, SiC and nitrides.", "warnings": ["Nothing tests how far the two crystals would react in time, or whether this interface could be grown. Other faces, endings or oxygen contents can give very different values."], "caution": "Some of these results are doubtful; see the notes after them.", "substrate": {"formula": "BiCuS2", "space_group": "Pnma", "lattice_lengths_A": [6.179, 3.892, 14.384], "face": "(100)", "cells_in_the_ending": 1, "outer_planes_before_relaxing": "S₂, Bi₂Cu₂ at 0.8 Å, S₂ at 1.5 Å", "on_the_relaxed_bare_face": "each element's outermost atom lies at a depth of 0.0 Å for S, 0.4 Å for Bi and 1.2 Å for Cu", "hse06_gap_eV": 1.08, "r2scan_rvv10_gap_without_spin_orbit_coupling_eV": 0.73, "spin_orbit_coupling_included": true, "bare_ionisation_energy_eV": 4.81, "bare_electron_affinity_eV": 3.73}, "film": {"formula": "YB4", "space_group": "P4/mbm", "lattice_lengths_A": [7.096, 7.096, 4.013], "face": "(100)", "cells_in_the_ending": 1, "outer_planes_before_relaxing": "YB, B at 0.7 Å, B₃ at 1.2 Å, B at 1.6 Å", "on_the_relaxed_bare_face": "each element's outermost atom lies at a depth of 0.0 Å for B and 0.0 Å for Y", "note": "The lattice lengths are the unstrained crystal's, and the bare levels the strained film's.", "bare_work_function_eV": 3.83}, "fit": "2 cells of YB₄(100) on 1 of BiCuS₂(100), with [001] along [010], in 56.0 Å² and 144 atoms; the film is strained by +1.4% and −3.0% in the plane and +0.1% along its normal", "values": {"electron_barrier_eV": -0.05, "hole_barrier_eV": 1.14, "work_of_separation_J_per_m2": 2.26, "shortest_distance_across_A": 1.84, "interface_dipole_eV": 0.16}, "standard_errors": {"electron_barrier_eV": 0.05, "hole_barrier_eV": 0.05, "interface_dipole_eV": 0.05}, "definitions": {"electron_barrier_eV": "The substrate's conduction edge less the Fermi level.", "hole_barrier_eV": "The Fermi level less the substrate's valence edge.", "work_of_separation_J_per_m2": "The energy to part the interface into two relaxed slabs, with the film still strained.", "shortest_distance_across_A": "The shortest distance between an atom of the substrate and one of the film.", "interface_dipole_eV": "How far joining raises the film's levels against the substrate's, from where a common vacuum level puts them.", "standard_errors": "Rough allowances for tied endings, a field in a slab, charge in r²SCAN's bands or a semimetal's gap on the k-mesh. They aren't statistical, and leave out the method's own error."}, "search": ["the learned potential PET-MAD, with D3's dispersion, relaxed 32 placings, and has a work of separation of 2.33 J/m² for this one", "BiCuS₂ ends, before relaxing and in one cell of its face, in S₂, Bi₂Cu₂ at 0.8 Å, S₂ at 1.5 Å", "YB₄ ends, before relaxing and in one cell of its face, in YB, B at 0.7 Å, B₃ at 1.2 Å, B at 1.6 Å"], "other_endings": [], "bonding": "shortest distance across 1.84 Å (B–S, the film's atom first); contacts within 1.17 times their covalent radii and 0.7 Å of both atoms' shortest: B–S 3.6 per nm² at 1.84–1.91 Å, B–Cu 1.8 per nm² at 2.07 Å, B–Bi 1.8 per nm² at 2.46 Å, Y–Cu 1.8 per nm² at 3.02 Å, Y–S 1.8 per nm² at 3.11 Å", "structure": {"cell_A": [[3.892, 0.0, 0.0], [0.0, 14.384, 0.0], [0.0, 0.0, 51.2]], "symbols": "S S Bi Cu Cu Bi S S S S Bi Cu Cu Bi S S S S Bi Cu Cu Bi S S S S Bi Cu Cu Bi S S S S Bi Cu Cu Bi S S S S Bi Cu Cu Bi S S S S Bi Cu Cu Bi S S S S Bi Cu Cu Bi S S Y B B B B B B B B Y Y B B B B B B B B Y Y B B B B B B B B Y Y B B B B B B B B Y Y B B B B B B B B Y Y B B B B B B B B Y Y B B B B B B B B Y Y B B B B B B B B Y", "substrate_atoms": 64, "positions_from_the_learned_potential_A": [[2.92, 11.69, 6.62], [0.97, 8.34, 7.36], [0.97, 13.32, 7.33], [0.98, 2.73, 8.24], [2.88, 9.82, 7.82], [2.83, 6.39, 7.03], [2.93, 1.56, 8.21], [0.95, 4.93, 8.32], [2.92, 9.77, 10.04], [0.98, 12.93, 9.87], [0.97, 8.02, 10.49], [0.98, 4.71, 10.59], [2.93, 11.95, 10.68], [2.92, 0.88, 10.68], [2.92, 5.73, 11.34], [0.97, 2.57, 11.43], [2.92, 11.8, 12.94], [0.97, 8.61, 13.04], [0.97, 13.49, 13.62], [0.97, 2.47, 13.71], [2.92, 9.66, 13.76], [2.92, 6.3, 13.85], [2.92, 1.42, 14.43], [0.97, 4.6, 14.53], [2.92, 9.78, 16.03], [0.97, 12.96, 16.13], [0.97, 8.08, 16.71], [0.97, 4.72, 16.8], [2.92, 11.91, 16.85], [2.92, 0.89, 16.94], [2.92, 5.77, 17.52], [0.97, 2.59, 17.61], [2.92, 11.8, 19.12], [0.97, 8.61, 19.22], [0.97, 13.49, 19.8], [0.97, 2.47, 19.89], [2.92, 9.66, 19.94], [2.92, 6.3, 20.03], [2.92, 1.42, 20.6], [0.97, 4.6, 20.7], [2.92, 9.78, 22.21], [0.97, 12.96, 22.31], [0.97, 8.08, 22.89], [0.97, 4.72, 22.98], [2.92, 11.91, 23.03], [2.92, 0.89, 23.12], [2.92, 5.77, 23.69], [0.97, 2.59, 23.79], [2.91, 11.69, 25.25], [1.0, 8.61, 25.54], [0.98, 13.45, 25.67], [0.94, 2.3, 26.09], [2.97, 9.7, 26.38], [2.85, 6.35, 26.19], [2.91, 1.21, 26.83], [0.91, 4.53, 26.67], [3.12, 10.09, 28.71], [0.75, 12.56, 28.06], [1.52, 8.48, 29.91], [0.71, 5.08, 28.77], [2.52, 12.39, 29.44], [3.77, 0.4, 29.17], [2.66, 5.57, 29.73], [2.2, 2.35, 30.34], [0.34, 0.27, 44.57], [2.28, 2.08, 44.58], [2.28, 5.42, 43.79], [2.28, 3.73, 43.73], [1.13, 2.49, 43.38], [3.43, 2.49, 43.38], [2.28, 1.22, 43.0], [2.28, 13.9, 42.71], [2.28, 2.74, 42.09], [0.34, 4.71, 42.08], [0.34, 1.19, 41.09], [2.29, 13.55, 41.01], [2.28, 3.14, 40.42], [2.28, 4.83, 40.05], [3.44, 13.28, 39.78], [1.13, 13.28, 39.78], [2.28, 0.15, 39.5], [2.29, 1.85, 39.16], [2.28, 5.82, 38.53], [0.34, 3.81, 38.48], [0.34, 0.22, 37.53], [2.29, 2.23, 37.49], [2.29, 5.45, 36.85], [2.29, 3.75, 36.51], [1.13, 2.49, 36.24], [3.44, 2.49, 36.24], [2.28, 1.23, 35.96], [2.28, 13.92, 35.59], [2.29, 2.76, 35.0], [0.35, 4.78, 34.96], [0.34, 1.13, 33.98], [2.28, 13.54, 33.91], [2.29, 3.12, 33.32], [2.3, 4.83, 33.0], [3.45, 13.28, 32.64], [1.14, 13.29, 32.61], [2.29, 0.14, 32.4], [2.29, 1.84, 32.16], [2.36, 5.87, 31.53], [0.31, 3.84, 31.48], [0.34, 7.46, 44.57], [2.28, 9.27, 44.58], [2.28, 12.61, 43.79], [2.28, 10.92, 43.73], [1.13, 9.68, 43.38], [3.43, 9.68, 43.38], [2.28, 8.42, 43.0], [2.28, 6.71, 42.71], [2.28, 9.93, 42.09], [0.34, 11.9, 42.08], [0.34, 8.38, 41.09], [2.29, 6.36, 41.01], [2.28, 10.33, 40.42], [2.28, 12.02, 40.05], [3.44, 6.09, 39.78], [1.13, 6.09, 39.78], [2.28, 7.35, 39.5], [2.29, 9.05, 39.16], [2.28, 13.02, 38.53], [0.34, 11.0, 38.48], [0.34, 7.41, 37.53], [2.29, 9.42, 37.49], [2.29, 12.64, 36.85], [2.29, 10.95, 36.5], [1.13, 9.69, 36.23], [3.44, 9.69, 36.23], [2.28, 8.43, 35.97], [2.27, 6.73, 35.62], [2.28, 9.97, 34.98], [0.34, 11.97, 34.91], [0.33, 8.37, 33.97], [2.29, 6.35, 33.96], [2.27, 10.33, 33.27], [2.29, 12.02, 32.94], [3.47, 6.12, 32.74], [1.15, 6.1, 32.69], [2.31, 7.35, 32.45], [2.22, 9.04, 32.16], [2.32, 13.0, 31.38], [0.3, 11.04, 31.39]], "relaxed_positions_A": [[2.92, 11.69, 6.62], [0.97, 8.34, 7.36], [0.97, 13.32, 7.33], [0.98, 2.73, 8.24], [2.88, 9.82, 7.82], [2.83, 6.39, 7.03], [2.93, 1.56, 8.21], [0.95, 4.93, 8.32], [2.92, 9.77, 10.04], [0.98, 12.93, 9.87], [0.97, 8.02, 10.49], [0.98, 4.71, 10.59], [2.93, 11.95, 10.68], [2.92, 0.88, 10.68], [2.92, 5.73, 11.34], [0.97, 2.57, 11.43], [2.92, 11.8, 12.94], [0.97, 8.61, 13.04], [0.97, 13.49, 13.62], [0.97, 2.47, 13.71], [2.92, 9.66, 13.76], [2.92, 6.3, 13.85], [2.92, 1.42, 14.43], [0.97, 4.6, 14.53], [2.92, 9.78, 16.03], [0.97, 12.96, 16.13], [0.97, 8.08, 16.71], [0.97, 4.72, 16.8], [2.92, 11.91, 16.85], [2.92, 0.89, 16.94], [2.92, 5.77, 17.52], [0.97, 2.59, 17.61], [2.92, 11.8, 19.12], [0.97, 8.61, 19.22], [0.97, 13.49, 19.8], [0.97, 2.47, 19.89], [2.92, 9.66, 19.94], [2.92, 6.3, 20.03], [2.92, 1.42, 20.6], [0.97, 4.6, 20.7], [2.92, 9.78, 22.21], [0.97, 12.96, 22.31], [0.97, 8.08, 22.89], [0.97, 4.72, 22.98], [2.92, 11.91, 23.03], [2.92, 0.89, 23.12], [2.92, 5.77, 23.69], [0.97, 2.59, 23.79], [2.92, 11.68, 25.25], [1.01, 8.59, 25.51], [0.99, 13.43, 25.72], [0.94, 2.28, 26.08], [3.0, 9.67, 26.35], [2.87, 6.31, 26.2], [2.91, 1.2, 26.85], [0.91, 4.51, 26.68], [3.14, 10.02, 28.68], [0.75, 12.55, 28.11], [1.45, 8.46, 29.9], [0.67, 5.05, 28.79], [2.53, 12.35, 29.43], [3.78, 0.43, 29.2], [2.63, 5.55, 29.72], [2.19, 2.36, 30.33], [0.34, 0.26, 44.58], [2.28, 2.07, 44.58], [2.28, 5.41, 43.79], [2.28, 3.72, 43.74], [1.13, 2.48, 43.39], [3.43, 2.48, 43.39], [2.28, 1.22, 43.01], [2.28, 13.9, 42.72], [2.28, 2.73, 42.1], [0.34, 4.7, 42.09], [0.34, 1.18, 41.1], [2.28, 13.54, 41.02], [2.28, 3.13, 40.42], [2.28, 4.83, 40.06], [3.44, 13.27, 39.79], [1.13, 13.27, 39.79], [2.28, 0.15, 39.51], [2.29, 1.85, 39.17], [2.28, 5.82, 38.54], [0.34, 3.8, 38.49], [0.34, 0.21, 37.54], [2.28, 2.22, 37.49], [2.28, 5.44, 36.86], [2.28, 3.74, 36.52], [1.13, 2.48, 36.24], [3.44, 2.47, 36.24], [2.28, 1.22, 35.97], [2.28, 13.9, 35.62], [2.28, 2.77, 35.0], [0.34, 4.76, 34.98], [0.34, 1.13, 33.99], [2.29, 13.55, 33.92], [2.28, 3.13, 33.33], [2.29, 4.85, 32.99], [3.45, 13.29, 32.65], [1.14, 13.29, 32.61], [2.29, 0.15, 32.39], [2.28, 1.85, 32.17], [2.36, 5.86, 31.52], [0.3, 3.81, 31.52], [0.34, 7.45, 44.58], [2.28, 9.27, 44.58], [2.28, 12.61, 43.79], [2.28, 10.91, 43.74], [1.13, 9.67, 43.39], [3.43, 9.67, 43.39], [2.28, 8.41, 43.01], [2.28, 6.7, 42.72], [2.28, 9.92, 42.1], [0.34, 11.89, 42.09], [0.34, 8.37, 41.1], [2.28, 6.35, 41.02], [2.28, 10.32, 40.42], [2.28, 12.02, 40.06], [3.44, 6.08, 39.79], [1.13, 6.08, 39.79], [2.28, 7.34, 39.51], [2.29, 9.04, 39.17], [2.28, 13.01, 38.54], [0.34, 10.99, 38.49], [0.34, 7.4, 37.54], [2.28, 9.41, 37.49], [2.28, 12.63, 36.86], [2.28, 10.94, 36.51], [1.13, 9.67, 36.24], [3.44, 9.67, 36.24], [2.28, 8.42, 35.97], [2.27, 6.71, 35.64], [2.28, 9.97, 34.99], [0.34, 11.94, 34.94], [0.34, 8.35, 33.99], [2.29, 6.35, 33.96], [2.26, 10.34, 33.29], [2.29, 12.04, 32.95], [3.46, 6.13, 32.72], [1.14, 6.12, 32.68], [2.29, 7.37, 32.44], [2.22, 9.05, 32.16], [2.32, 13.0, 31.4], [0.3, 11.07, 31.42]], "largest_force_eV_per_A": 0.029}, "notes_on_the_results": {"warnings": ["The slab of BiCuS₂ carries a field, by which its levels are put 0.25 eV lower at the interface than in its middle. The values are less sure for that.", "Alone, the slab of BiCuS₂ has states deep in its gap, as a face that isn't fully reconstructed does. Its bare levels, the dipole and the work may therefore be far from a real surface's, and so may the line-up where the crystals hardly bond.", "A negative barrier's size isn't reliable, since the edges were corrected after the charge had settled, and the k-mesh misses the band's extremum. It means that there is little or no barrier, and that the other is about the gap.", "The joined cell has rearranged, moving an atom of S in BiCuS₂ by 1.3 Å, and another search could end elsewhere.", "The crystals have begun to react or mix, and the values include that. These atoms have lost at least half of their shortest bonds to their own crystal, and are bonded to the other: 1 S of BiCuS₂ (from Cu to B).", "The comparison with measurements had no search of the whole zone, and took every spin–orbit shift from r²SCAN, so it doesn't test how the edges of BiCuS₂ are found here."]}, "run_times": ["structure search with the learned potential PET-MAD and D3 (144 atoms): 346 s on 16 vCPUs (AMD EPYC).", "r²SCAN+rVV10 potentials and edges of a bulk crystal in our DFT code (16 atoms): 9 s on 16 vCPUs (AMD EPYC).", "HSE06 band edges of a bulk crystal in our DFT code (16 atoms): 8 s on 60 vCPUs (AMD EPYC).", "r²SCAN+rVV10 relaxation of a slab in our DFT code, 3 runs (64 to 144 atoms): 50 to 406 s each on 16 vCPUs (AMD EPYC, Intel Xeon).", "r²SCAN+rVV10 single point of a slab in our DFT code, 3 runs (64 to 144 atoms): 22 to 230 s each on 16 vCPUs (AMD EPYC).", "HSE06 band edges of BiCuS₂, at listed points and over the zone, in our DFT code (16 atoms): 25 s on 16 vCPUs (AMD EPYC).", "HSE06 band edges of BiCuS₂ over the zone, without and with spin–orbit coupling, each started from r²SCAN, in our DFT code (16 atoms): 782 s on 16 vCPUs (Intel Xeon)."]}